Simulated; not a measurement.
{"reaction": "TaH3F2 + SiH4 → TaH4F + SiH3F", "what": "Exchange of ligands in the gas: F on Ta changes places with H on the Si of SiH4.", "about": "One reaction of two uncharged molecules in the gas. The first is a precursor for atomic layer or chemical vapour deposition, a fragment of one or the product of its earlier exchanges, and the other a co-reactant, etchant, by-product or radical that it may meet. Such reactions run where doses overlap, and are only analogues of those on a surface. The reaction was listed by rule, so the same pair may react faster in another way, and its molecules may never have been made. Each is taken as a monomer, though some, such as BH3 and many of Al's, dimerise. Formulas show which atoms are joined, and no multiple bonds.", "method": {"program": "PySCF 2.15.1, in Gaussian basis sets with density fitting. Elements beyond Kr have scalar-relativistic core potentials, and lighter ones no relativity.", "search": "The learned potential OrbMol-v2 searched each molecule's shapes, conformers and spins. It sought the path from random guesses with the bonds half made, and by drawing the free molecules together, and followed each saddle down on both sides. Isomers of one complex are taken to interconvert freely.", "structures": "The lowest few forms of each molecule and the lowest path's saddles were relaxed in ωB97X-D3(BJ), in def2-TZVP with def2-SVP on C and H. So were that path's intermediates, and the reactants' complex and the deepest one where the potential binds them by over 34 kJ/mol, in one whole spin. That functional also gave the harmonic vibrations (by finite differences), the dipoles, the Mayer bond orders and the Hirshfeld charges, whose free atoms are spherical, spin-restricted Hartree–Fock ones.", "energies": "Single points on those structures in def2-TZVPD, with no counterpoise correction. ωB97M-V is the main method, and each molecule has the spin that is lowest in it. Open shells are unrestricted, and so is a singlet saddle, pair's complex or molecule with a partly filled d shell, where ωB97X-D3(BJ) finds that lower. Those states were tested for stability only in that functional, from which the others start. The d⁰ molecules of Cr, Ru and Os were tested too, unless a doubt says otherwise, but are taken as open shells only where all four functionals prefer that by 8 kJ/mol or more, since exact exchange favours it. Other singlet molecules are restricted and untested. r²SCAN has no exact exchange, and usually puts barriers too low. Spin–orbit coupling is left out, but for the levels of free O, OH and halogen atoms, which are from separate first-order PBE0 runs in our DFT code.", "CCSD(T)": "On restricted Hartree–Fock orbitals with a frozen core, in def2-TZVPP, plus MP2's change on going to def2-QZVPP. It isn't extrapolated to a complete basis. Transition metals' outer s and p shells, and the d shells of Ga to Br and In to I, are correlated in these valence bases with no counterpoise correction, which overbinds their saddles and complexes (by up to 26 kJ/mol, or 39%, in a few tests in MP2).", "thermal_terms": "Ideal gases at 1 bar, of rigid rotors with unscaled harmonic vibrations, each in one conformer. The entropy of modes under about 100 cm⁻¹ is damped by Grimme's formula. All the methods share these terms.", "rates": "Transition-state theory from the free reactants over each saddle, with Eckart's tunnelling. That is in series with their meeting, as hard spheres 5 Å across, and with the products' parting, by detailed balance with such a meeting (or for a single product, with its falling apart at kT/h). They're forward rates, in the limit of high pressure, with any complex in a steady state. An error of 10 kJ/mol changes one eightfold at 300 °C. The shared entropies' error can be tenfold too, and isn't in the spread."}, "known_errors": ["Against measurements on small molecules, ωB97M-V missed three of our five marks. Its reaction enthalpies are off by 7 kJ/mol on average (8%) in 27 cases with no transition metal, which passed, and by 20 (24%) in 14 with one, which missed. Its 16 rates of abstraction are off threefold on average, which passed. Its 12 other rates are off twentyfold, and their changes between like cases by 106%, which missed. The worst are its only two of transition metals: Ti(NMe2)4 with NH3 is ten million times too slow, for no known reason, and Fe(CO)4 with H2, which changes spin, 20,000 times too fast. Its 20 activation energies are off by 7 kJ/mol (42%), which missed. In that order CCSD(T), which lacks that Ti case, is off by 6%, 16%, elevenfold, eightfold and 21%. Four more cases have no calculated rate. Nearly all the rates are of silanes and germanes, and none is of Mo, W, Ru, Rh or Ir, nor of an exchange between centres, a silylation, an addition to an oxo or a transfer of O.", "In 47 random cases with a rate, most of them small, a separate search from other random starts gave one over ten times higher in 1 (2%), by 300,000 times, and over ten times lower in 2.", "DFT refines only the potential's lowest saddle for a stage, unless that fails. "], "molecules": {"TaH3F2": {"spin": "singlet", "reacting_bonds": ["Ta–F 1.86 Å, order 1.06"], "charges_e": ["Ta +0.73"], "dipole_D": 1.31, "symmetry_number": 2}, "SiH4": {"spin": "singlet", "reacting_bonds": ["Si–H 1.48 Å, order 0.96"], "charges_e": ["Si +0.29"], "dipole_D": 0.0, "symmetry_number": 12}, "TaH4F": {"spin": "singlet", "reacting_bonds": ["Ta–H 1.76 Å, order 0.97"], "charges_e": ["Ta +0.68"], "dipole_D": 1.21, "symmetry_number": 1}, "SiH3F": {"spin": "singlet", "reacting_bonds": ["Si–F 1.61 Å, order 1.06"], "charges_e": ["Si +0.43"], "dipole_D": 1.32, "symmetry_number": 3}}, "reaction_enthalpy_at_298_K_kJ_mol": {"ωB97M-V": 106.5, "PW6B95-D3(BJ)": 110.1, "PBE0-D3(BJ)": 113.5, "r²SCAN-D4": 118.7, "CCSD(T)": 111.2, "range": "12.2 kJ/mol, 11% of their mean size", "signs": "agree"}, "of_which_zero_point_kJ_mol": -3.9, "reaction_entropy_at_298_K_J_mol_K": 28.0, "ωB97M-V_reaction_free_energy_at_1_bar_kJ_mol": {"100 °C": 96.0, "200 °C": 93.1, "300 °C": 90.3, "400 °C": 87.3}, "paths": [{"whole_spin": "singlet", "tries": 192, "path": "The lowest found. A lower one may exist.", "stages": [{"saddle_between": "the reactants' complex and the products' complex, by descents in DFT", "imaginary_mode_cm-1": "273i", "enthalpy_over_the_free_reactants_at_298_K_kJ_mol": {"ωB97M-V": 94.6, "PW6B95-D3(BJ)": 83.8, "PBE0-D3(BJ)": 89.5, "r²SCAN-D4": 92.0, "CCSD(T)": 95.9, "range": "12.1 kJ/mol, 13% of their mean size", "signs": "agree"}, "of_which_zero_point_kJ_mol": 12.3, "entropy_at_298_K_J_mol_K": -150.8, "parting": ["Ta–F 2.15 Å, order 0.39", "Si–H 1.63 Å, order 0.56"], "forming": ["Ta–H 1.93 Å, order 0.38", "Si–F 1.87 Å, order 0.58"], "other_bonds_between_the_two": ["Ta–Si 2.68 Å, order 0.36", "Ta–H 2.22 Å, order 0.17"], "charge_on_the_first_reactants_atoms_e": -0.13, "structure_Å": "Ta 0.00 0.00 0.00; F -1.73 0.29 -0.60; F 0.63 1.78 1.04; H 0.83 -0.88 -1.26; H -0.02 -0.51 1.67; H 0.06 -1.72 0.21; Si 2.30 1.32 0.34; H 2.08 -0.14 0.75; H 2.84 2.15 1.44; H 1.29 1.10 -0.92; H 3.40 1.33 -0.67"}], "lowest_complexes_found": [{"what": "the products' complex", "enthalpy_over_the_free_reactants_at_298_K_kJ_mol": {"ωB97M-V": 41.9, "PW6B95-D3(BJ)": 28.3, "PBE0-D3(BJ)": 21.9, "r²SCAN-D4": 29.1, "range": "20.0 kJ/mol, 66% of their mean size", "signs": "agree"}, "entropy_at_298_K_J_mol_K": -136.9, "parting": ["Ta–F 3.85 Å, order 0.02", "Si–H 1.78 Å, order 0.36"], "forming": ["Ta–H 1.82 Å, order 0.58", "Si–F 1.62 Å, order 1.08"], "other_bonds_between_the_two": ["Ta–Si 2.64 Å, order 0.53", "Ta–H 1.89 Å, order 0.42"], "charge_on_the_first_reactants_atoms_e": -0.18}]}], "rates": {"°C": [100, 200, 300, 400], "log10_rate_constant_cm3_per_molecule_and_s": {"ωB97M-V": [-27.6, -24.6, -22.7, -21.3], "PW6B95-D3(BJ)": [-26.0, -23.4, -21.7, -20.4], "PBE0-D3(BJ)": [-26.8, -24.0, -22.2, -20.9], "r²SCAN-D4": [-27.2, -24.3, -22.4, -21.1], "CCSD(T)": [-27.7, -24.7, -22.8, -21.4], "range": [1.7, 1.3, 1.1, 1.0]}, "ωB97M-V_log10_chance_per_collision": [-18.2, -15.3, -13.4, -12.0], "ωB97M-V_limited_at_300_°C_by": "a saddle", "ωB97M-V_tunnelling_factor_at_the_highest_saddle": [1.0, 1.0, 1.0, 1.0]}, "run_times": ["search over shapes, conformers and spins, with the learned potential OrbMol-v2, 4 runs (5 to 6 atoms): 13 to 28 s each on 4 vCPUs (AMD EPYC, Intel Xeon).", "ωB97X-D3(BJ) relaxations and vibrations, and single points in four functionals, in PySCF, 4 runs (5 to 6 atoms): 24 to 95 s each on 4 vCPUs (AMD EPYC, Intel Xeon).", "search for forms with the ligands in other places, with the learned potential OrbMol-v2, 2 runs (6 atoms): 28 to 30 s each on 4 vCPUs (AMD EPYC).", "ωB97X-D3(BJ) relaxations and vibrations, and single points in four functionals, in PySCF, 2 runs (6 atoms): 62 to 88 s each on 8 vCPUs (Intel Xeon).", "search for a reaction's path, with the learned potential OrbMol-v2, 2 runs (11 atoms): 246 to 464 s each on 16 vCPUs (AMD EPYC).", "ωB97X-D3(BJ) saddle search and vibrations, and single points in four functionals, in PySCF (11 atoms): 749 s on 8 vCPUs (AMD EPYC).", "ωB97X-D3(BJ) relaxation of a complex, its vibrations, and single points in four functionals, in PySCF (11 atoms): 494 s on 8 vCPUs (Intel Xeon).", "CCSD(T) in a triple-zeta basis, and MP2 in that and a quadruple-zeta one, in PySCF (11 atoms): 1,052 s on 8 vCPUs (AMD EPYC).", "CCSD(T) in a triple-zeta basis, and MP2 in that and a quadruple-zeta one, in PySCF, 4 runs (5 to 6 atoms): 18 to 155 s each on 4 vCPUs (AMD EPYC)."]}